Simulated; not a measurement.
{"series": "Paramagnetic pairs with N on a site of O in monoclinic ZrO₂, at the charge 0", "what_changes": "its partner (a small v is a vacancy)", "about": "These values are gathered from the members' own records, and the series may have further members that aren't given here. A pair of members is compared in the methods that have both. The methods disagree on it if two put it in opposite orders, each by more than any stated margin, and it's otherwise too close to tell if one is within that margin. Signs are counted likewise. A percentage is null where the mean size is within the margin. Agreement between methods doesn't show that they're right.", "quantities": [{"quantity": "the principal hyperfine coupling of ¹⁷O, for the shell and along the axis where it's largest in HSE06, in MHz", "methods_and_checks": ["These are calculated by DFT in VASP, in HSE06, a dielectric-dependent PBE0, r²SCAN and PBEsol, all at HSE06's static structure, with no spin–orbit coupling. Even in the hybrids, a small isotropic part can be off by tens of per cent or more for that reason, as each record's tests on radicals show. Each cell has one k-point. For the same spin density a coupling goes as 1/S. Against measured couplings, HSE06's median error in size was 7% for nuclei other than transition-metal guests' own, which passed our check, and 39% for those, which missed it: d³ and d⁵ ions were too small, and the d⁷ and d⁸ ions of Co, Ni and Cu too large."], "members": [{"member": "C_O, S = 1/2", "note": "on site 1 of O's 2 kinds (4 Zr at a mean 2.21 Å in the crystal) and site 2 of O's 2 kinds (3 Zr at a mean 2.09 Å in the crystal); a small coupling of Zr is rough; never the lowest charge", "HSE06": -13.8, "DD-PBE0": -13.8, "r²SCAN": -14.7, "PBEsol": -13.5}, {"member": "Ge_Zr, S = 1/2", "note": "on site 2 of O's 2 kinds (3 Zr at a mean 2.09 Å in the crystal); a small coupling of Zr is rough; never the lowest charge", "HSE06": -20.9, "DD-PBE0": -21.0, "r²SCAN": -24.5, "PBEsol": -23.1}, {"member": "Hf_Zr, S = 1/2", "note": "on site 2 of O's 2 kinds (3 Zr at a mean 2.09 Å in the crystal); a small coupling of Zr is rough; never the lowest charge", "HSE06": -22.7, "DD-PBE0": -22.8, "r²SCAN": -26.2, "PBEsol": -24.5}, {"member": "Mg_Zr, S = 1/2", "note": "on site 2 of O's 2 kinds (3 Zr at a mean 2.09 Å in the crystal); a small coupling of Zr is rough", "HSE06": -85.9, "DD-PBE0": -84.4, "r²SCAN": -96.7, "PBEsol": -75.7}, {"member": "Si_Zr, S = 1/2", "note": "on site 1 of O's 2 kinds (4 Zr at a mean 2.21 Å in the crystal); a small coupling of Zr is rough; never the lowest charge", "HSE06": -91.6, "DD-PBE0": -91.7, "r²SCAN": -100.0, "PBEsol": -94.1}, {"member": "Ti_Zr, S = 1/2", "note": "on site 2 of O's 2 kinds (3 Zr at a mean 2.09 Å in the crystal); a small coupling of Zr is rough; the PAW file's error in its metal's a is large; never the lowest charge", "HSE06": -31.6, "DD-PBE0": -31.7, "r²SCAN": -36.5, "PBEsol": -33.2}, {"member": "v_O, S = 1/2", "note": "on site 1 of O's 2 kinds (4 Zr at a mean 2.21 Å in the crystal) and site 2 of O's 2 kinds (3 Zr at a mean 2.09 Å in the crystal); a small coupling of Zr is rough; the PAW file's error in its metal's a is large", "HSE06": -14.2, "DD-PBE0": -14.0, "r²SCAN": -16.3, "PBEsol": -12.0}], "agreement": {"margin": 1.0, "all methods": {"on_each_member's_sign": {"agree": 7, "disagree": 0}, "on_each_pair's_order": {"agree": 20, "disagree": 1}}, "DD-PBE0 against HSE06": {"on_each_member's_sign": {"agree": 7, "disagree": 0}, "on_each_pair's_order": {"agree": 20, "disagree": 0, "too_close_to_tell": 1}, "mean_difference": 0.186, "mean_absolute_difference_as_percent_of_the_mean_size": 0.7, "mean_absolute_difference_in_changes_between_members_as_percent_of_their_mean_size": 1.4}, "r²SCAN against HSE06": {"on_each_member's_sign": {"agree": 7, "disagree": 0}, "on_each_pair's_order": {"agree": 20, "disagree": 0, "too_close_to_tell": 1}, "mean_difference": -4.89, "mean_absolute_difference_as_percent_of_the_mean_size": 12.2, "mean_absolute_difference_in_changes_between_members_as_percent_of_their_mean_size": 11.3}, "PBEsol against HSE06": {"on_each_member's_sign": {"agree": 7, "disagree": 0}, "on_each_pair's_order": {"agree": 20, "disagree": 0, "too_close_to_tell": 1}, "mean_difference": 0.657, "mean_absolute_difference_as_percent_of_the_mean_size": 7.4, "mean_absolute_difference_in_changes_between_members_as_percent_of_their_mean_size": 12.6}}}, {"quantity": "the principal hyperfine coupling of ⁹¹Zr, for the shell and along the axis where it's largest in HSE06, in MHz", "methods_and_checks": ["These are calculated by DFT in VASP, in HSE06, a dielectric-dependent PBE0, r²SCAN and PBEsol, all at HSE06's static structure, with no spin–orbit coupling. Even in the hybrids, a small isotropic part can be off by tens of per cent or more for that reason, as each record's tests on radicals show. Each cell has one k-point. For the same spin density a coupling goes as 1/S. Against measured couplings, HSE06's median error in size was 7% for nuclei other than transition-metal guests' own, which passed our check, and 39% for those, which missed it: d³ and d⁵ ions were too small, and the d⁷ and d⁸ ions of Co, Ni and Cu too large."], "members": [{"member": "C_O, S = 1/2", "note": "on site 1 of O's 2 kinds (4 Zr at a mean 2.21 Å in the crystal) and site 2 of O's 2 kinds (3 Zr at a mean 2.09 Å in the crystal); a small coupling of Zr is rough; never the lowest charge", "HSE06": -83.0, "DD-PBE0": -80.8, "r²SCAN": -77.3, "PBEsol": -73.7}, {"member": "Ge_Zr, S = 1/2", "note": "on site 2 of O's 2 kinds (3 Zr at a mean 2.09 Å in the crystal); a small coupling of Zr is rough; never the lowest charge", "HSE06": 15.9, "DD-PBE0": 15.3, "r²SCAN": 16.8, "PBEsol": 13.7}, {"member": "Hf_Zr, S = 1/2", "note": "on site 2 of O's 2 kinds (3 Zr at a mean 2.09 Å in the crystal); a small coupling of Zr is rough; never the lowest charge", "HSE06": 16.1, "DD-PBE0": 15.6, "r²SCAN": 16.5, "PBEsol": 13.7}, {"member": "Mg_Zr, S = 1/2", "note": "on site 2 of O's 2 kinds (3 Zr at a mean 2.09 Å in the crystal); a small coupling of Zr is rough", "HSE06": -19.9, "DD-PBE0": -20.6, "r²SCAN": -19.1, "PBEsol": -21.3}, {"member": "Si_Zr, S = 1/2", "note": "on site 1 of O's 2 kinds (4 Zr at a mean 2.21 Å in the crystal); a small coupling of Zr is rough; never the lowest charge", "HSE06": -9.64, "DD-PBE0": -9.5, "r²SCAN": -9.24, "PBEsol": -8.89}, {"member": "Ti_Zr, S = 1/2", "note": "on site 2 of O's 2 kinds (3 Zr at a mean 2.09 Å in the crystal); a small coupling of Zr is rough; the PAW file's error in its metal's a is large; never the lowest charge", "HSE06": 12.9, "DD-PBE0": 12.8, "r²SCAN": 13.9, "PBEsol": 10.8}, {"member": "v_O, S = 1/2", "note": "on site 1 of O's 2 kinds (4 Zr at a mean 2.21 Å in the crystal) and site 2 of O's 2 kinds (3 Zr at a mean 2.09 Å in the crystal); a small coupling of Zr is rough; the PAW file's error in its metal's a is large", "HSE06": -112.0, "DD-PBE0": -110.0, "r²SCAN": -110.0, "PBEsol": -113.0}], "agreement": {"margin": 1.0, "all methods": {"on_each_member's_sign": {"agree": 7, "disagree": 0}, "on_each_pair's_order": {"agree": 20, "disagree": 0, "too_close_to_tell": 1}}, "DD-PBE0 against HSE06": {"on_each_member's_sign": {"agree": 7, "disagree": 0}, "on_each_pair's_order": {"agree": 20, "disagree": 0, "too_close_to_tell": 1}, "mean_difference": 0.349, "mean_absolute_difference_as_percent_of_the_mean_size": 2.3, "mean_absolute_difference_in_changes_between_members_as_percent_of_their_mean_size": 2.4}, "r²SCAN against HSE06": {"on_each_member's_sign": {"agree": 7, "disagree": 0}, "on_each_pair's_order": {"agree": 20, "disagree": 0, "too_close_to_tell": 1}, "mean_difference": 1.6, "mean_absolute_difference_as_percent_of_the_mean_size": 4.2, "mean_absolute_difference_in_changes_between_members_as_percent_of_their_mean_size": 3.1}, "PBEsol against HSE06": {"on_each_member's_sign": {"agree": 7, "disagree": 0}, "on_each_pair's_order": {"agree": 20, "disagree": 0, "too_close_to_tell": 1}, "mean_difference": 0.136, "mean_absolute_difference_as_percent_of_the_mean_size": 7.1, "mean_absolute_difference_in_changes_between_members_as_percent_of_their_mean_size": 6.8}}}]}